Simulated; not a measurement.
{"series": "Wet etching by OH⁻, with 6 further water molecules: M(OH)₂(H₂O)–AsH₂", "what_changes": "the element M", "about": "These values are gathered from the members' own records, and the series may have further members that aren't given here. A pair of members is compared in the methods that have both. The methods disagree on it if two put it in opposite orders, each by more than any stated margin, and it's otherwise too close to tell if one is within that margin. Signs are counted likewise. A percentage is null where the mean size is within the margin. Agreement between methods doesn't show that they're right.", "quantities": [{"quantity": "the free-energy barrier at 25 °C, in kJ/mol, as the largest rise from the separate reactants, their complex or an intermediate", "methods_and_checks": ["Each cluster is a free molecule, whose name gives the bond that breaks after a dash, or as atoms 1 and 2 of its SMILES, and one step's rate isn't a film's etch rate. The functionals' values are def2-TZVPD single points by PySCF 2.15.1, in SMD water unless another continuum is named, on B3LYP-D4's structures, which a learned potential proposed, and with B3LYP-D4's vibrations. Any CCSD(T) is Psi4 1.11's DLPNO, with MP2's correction to the basis limit and ωB97M-V's solvation. The separate reactants are the cluster alone, and the etchant with its waters, each at 1 mol/L but for water, which is pure. Every method's barrier is along the path whose top is the lowest found by ωB97M-V, though it may start from a minimum beside that path, and every method's highest free energy is on that same path, which needn't be the lowest by the other methods. These calculations missed their check against measurements. ωB97M-V's barriers are 13 kJ/mol (17%) off on average for molecules in water, and order 49 of 53 clearly different pairs rightly, but its differences are about as far off as the measured ones are large. Against films' etch rates it's 27 kJ/mol (30%) off for Si, Ge and their compounds, and 44 (54%) too low for metals' oxides. It orders only 24 of 35 clear pairs of films rightly, and wrongly makes nitride faster than silica in dilute HF, and Ge slower than Si in H₂O₂.", "A metal starts with at most four neighbours here, fewer than it has in many solids, and so may react far more easily than its film. Its levels include its uptake of water, which is taken to be fast, so they aren't like for like with a nonmetal's. It can take up only the case's own few waters, which it shares with any second metal, so it may still have too few.", "Water's own path also runs in such a bath, so a barrier above water's doesn't mean that this etchant slows the step."], "members": [{"member": "Ga(OH)₂(H₂O)–AsH₂", "note": "Hydrolysis. Its record lists a doubt.", "ωB97M-V": 76.9, "PBE0-D3(BJ)": 74.9, "r²SCAN-D4": 73.4, "LC-ωPBE-D3(BJ)": 74.9, "ωB97M-V in C-PCM": 78.3}, {"member": "In(OH)₂(H₂O)–AsH₂", "note": "Hydrolysis. Its record lists a doubt.", "ωB97M-V": 103.2, "PBE0-D3(BJ)": 108.7, "r²SCAN-D4": 98.5, "LC-ωPBE-D3(BJ)": 100.4, "ωB97M-V in C-PCM": 96.3}], "agreement": {"margin": 4.0, "all methods": {"on_each_member's_sign": {"agree": 2, "disagree": 0}, "on_each_pair's_order": {"agree": 1, "disagree": 0}}, "PBE0-D3(BJ) against ωB97M-V": {"on_each_member's_sign": {"agree": 2, "disagree": 0}, "on_each_pair's_order": {"agree": 1, "disagree": 0}, "mean_difference": 1.75, "mean_absolute_difference_as_percent_of_the_mean_size": 4.2, "mean_absolute_difference_in_changes_between_members_as_percent_of_their_mean_size": 28.5}, "r²SCAN-D4 against ωB97M-V": {"on_each_member's_sign": {"agree": 2, "disagree": 0}, "on_each_pair's_order": {"agree": 1, "disagree": 0}, "mean_difference": -4.1, "mean_absolute_difference_as_percent_of_the_mean_size": 4.6, "mean_absolute_difference_in_changes_between_members_as_percent_of_their_mean_size": 4.6}, "LC-ωPBE-D3(BJ) against ωB97M-V": {"on_each_member's_sign": {"agree": 2, "disagree": 0}, "on_each_pair's_order": {"agree": 1, "disagree": 0}, "mean_difference": -2.4, "mean_absolute_difference_as_percent_of_the_mean_size": 2.7, "mean_absolute_difference_in_changes_between_members_as_percent_of_their_mean_size": 3.0}, "ωB97M-V in C-PCM against ωB97M-V": {"on_each_member's_sign": {"agree": 2, "disagree": 0}, "on_each_pair's_order": {"agree": 1, "disagree": 0}, "mean_difference": -2.75, "mean_absolute_difference_as_percent_of_the_mean_size": 4.6, "mean_absolute_difference_in_changes_between_members_as_percent_of_their_mean_size": 31.6}}}, {"quantity": "the path's highest free energy above the separate reactants at 25 °C, in kJ/mol", "methods_and_checks": ["Each cluster is a free molecule, whose name gives the bond that breaks after a dash, or as atoms 1 and 2 of its SMILES, and one step's rate isn't a film's etch rate. The functionals' values are def2-TZVPD single points by PySCF 2.15.1, in SMD water unless another continuum is named, on B3LYP-D4's structures, which a learned potential proposed, and with B3LYP-D4's vibrations. Any CCSD(T) is Psi4 1.11's DLPNO, with MP2's correction to the basis limit and ωB97M-V's solvation. The separate reactants are the cluster alone, and the etchant with its waters, each at 1 mol/L but for water, which is pure. Every method's barrier is along the path whose top is the lowest found by ωB97M-V, though it may start from a minimum beside that path, and every method's highest free energy is on that same path, which needn't be the lowest by the other methods. These calculations missed their check against measurements. ωB97M-V's barriers are 13 kJ/mol (17%) off on average for molecules in water, and order 49 of 53 clearly different pairs rightly, but its differences are about as far off as the measured ones are large. Against films' etch rates it's 27 kJ/mol (30%) off for Si, Ge and their compounds, and 44 (54%) too low for metals' oxides. It orders only 24 of 35 clear pairs of films rightly, and wrongly makes nitride faster than silica in dilute HF, and Ge slower than Si in H₂O₂.", "A metal starts with at most four neighbours here, fewer than it has in many solids, and so may react far more easily than its film. Its levels include its uptake of water, which is taken to be fast, so they aren't like for like with a nonmetal's. It can take up only the case's own few waters, which it shares with any second metal, so it may still have too few.", "Water's own path also runs in such a bath, so a barrier above water's doesn't mean that this etchant slows the step."], "members": [{"member": "Ga(OH)₂(H₂O)–AsH₂", "ωB97M-V": 29.1, "PBE0-D3(BJ)": 22.1, "r²SCAN-D4": 17.1, "LC-ωPBE-D3(BJ)": 31.1, "ωB97M-V in C-PCM": 9.6}, {"member": "In(OH)₂(H₂O)–AsH₂", "ωB97M-V": 64.4, "PBE0-D3(BJ)": 64.7, "r²SCAN-D4": 51.9, "LC-ωPBE-D3(BJ)": 64.9, "ωB97M-V in C-PCM": 33.6}], "agreement": {"margin": 4.0, "all methods": {"on_each_member's_sign": {"agree": 2, "disagree": 0}, "on_each_pair's_order": {"agree": 1, "disagree": 0}}, "PBE0-D3(BJ) against ωB97M-V": {"on_each_member's_sign": {"agree": 2, "disagree": 0}, "on_each_pair's_order": {"agree": 1, "disagree": 0}, "mean_difference": -3.35, "mean_absolute_difference_as_percent_of_the_mean_size": 7.8, "mean_absolute_difference_in_changes_between_members_as_percent_of_their_mean_size": 20.7}, "r²SCAN-D4 against ωB97M-V": {"on_each_member's_sign": {"agree": 2, "disagree": 0}, "on_each_pair's_order": {"agree": 1, "disagree": 0}, "mean_difference": -12.3, "mean_absolute_difference_as_percent_of_the_mean_size": 26.2, "mean_absolute_difference_in_changes_between_members_as_percent_of_their_mean_size": 1.4}, "LC-ωPBE-D3(BJ) against ωB97M-V": {"on_each_member's_sign": {"agree": 2, "disagree": 0}, "on_each_pair's_order": {"agree": 1, "disagree": 0}, "mean_difference": 1.25, "mean_absolute_difference_as_percent_of_the_mean_size": 2.7, "mean_absolute_difference_in_changes_between_members_as_percent_of_their_mean_size": 4.2}, "ωB97M-V in C-PCM against ωB97M-V": {"on_each_member's_sign": {"agree": 2, "disagree": 0}, "on_each_pair's_order": {"agree": 1, "disagree": 0}, "mean_difference": -25.2, "mean_absolute_difference_as_percent_of_the_mean_size": 53.8, "mean_absolute_difference_in_changes_between_members_as_percent_of_their_mean_size": 32.0}}}]}